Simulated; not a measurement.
{"formula": "Ag2ZnSiTe4", "space_group": "I-42m", "property": "second-order optical susceptibility", "method": {"name": "r²SCAN perturbation theory to third order, for the electrons at low frequency with the ions held, on the structure from r²SCAN+rVV10", "program": "The DFT code, with our own scripts for the figures over directions", "known_error": "The error of these figures isn't known, since our tests against measurement counted no such run."}, "notes": ["The response has local fields but no excitons, and keeps r²SCAN's own gap, which is about 0.5 eV on its k-mesh, though a mesh can miss the band edges.", "If spin–orbit coupling, which this response leaves out, makes the real gap narrower than r²SCAN's is without it, the electrons' response is probably larger, and if it closes or inverts the gap these values don't hold.", "The remaining notes are on the crystal's structure and ground state.", "The ground state's two gaps alone don't show whether spin–orbit coupling has inverted the bands.", "r²SCAN+rVV10 puts Cu's and Ag's filled d levels too high, so such a compound's gap is typically 0.6 to 1.1 eV too narrow, and can close.", "With spin–orbit coupling a gap in r²SCAN+rVV10 is usually too narrow, unless the bands are inverted, so it needn't be nearer the real one than the gap without."], "caution": "Some of these results are doubtful; see the notes after them.", "structure": {"cell": {"a": 6.047, "c": 12.875}, "sites": [["Ag", "4d", 0, 0.5, 0.25], ["Zn", "2a", 0, 0, 0], ["Si", "2b", 0, 0, 0.5], ["Te", "8i", 0.2402, 0.2402, 0.3837]], "relaxed_in": "r²SCAN+rVV10", "starting_structure": "a guess, made by putting other elements into a structure that a learned potential had relaxed, and scaling its cell"}, "values": {"powder_d_pm_per_V": null, "largest_d_with_pump_and_harmonic_polarised_alike_pm_per_V": null}, "ground_state": {"method": "r²SCAN+rVV10", "program": "dft", "energy_above_hull_meV_per_atom": 34, "magnetic_order": "none"}, "notes_on_the_results": {"notes": ["This run failed a check, so its figures are only in these notes, as calculated, and aren't given as values. In r²SCAN+rVV10 the least direct gap is only 0.49 eV, under our limit of 0.7 eV, below which a response of third order depends strongly on the gap, and may not be converged.", "d = χ⁽²⁾/2 in pm/V, with x, y and z along a, b and c: d₁₄ = −141, and symmetry gives the rest.", "Kurtz and Perry's root mean square over orientations, as for a powder, is 119 pm/V. With the pump and its harmonic polarised alike, d reaches 163 pm/V, at θ = 55° from z and φ = 45° from x.", "The electrons' refractive index at low frequency is 3.094 for light polarised across c and 3.161 along it. Miller's ratio, the powder's d over the cube of the mean susceptibility of 8.71, is 0.180 pm/V. The run bounds its own numerical error at 0.04 pm/V in an entry of d."]}, "run_times": {"this_property": ["r²SCAN DFPT Raman tensors and χ⁽²⁾ with their ground state (8 atoms, 4×4×4 k-mesh, 7×7×7 k-mesh for the density and further k-points of its own for the field's response): 18 min on 16 vCPUs (AMD EPYC)."]}}